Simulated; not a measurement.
{"film": "amorphous In–Ga–Zn oxide (In:Ga:Zn = 5:1:6)", "defect": "an added N₂ molecule", "series": "N₂ molecules in amorphous In–Ga–Zn oxide (In:Ga:Zn = 5:1:6), from site to site", "method": "Plane-wave PAW DFT in our DFT code, at the one k-point (¼, ¼, ¼) and at the film's own fixed lattice. r²SCAN found the structures, with the middle of a smooth cutoff at 330 eV in the searches and then at 540 eV. HSE06, DD-PBE0 and HISS are single points at those structures, at 510 eV. DD-PBE0 has 1/ε∞ = 0.256 of exact exchange, by the film's calculated ε∞, and HISS is a double range-separated hybrid. An even number of electrons was relaxed without spin, and then tested for a lower magnetic state in r²SCAN, but not in the hybrids. \"HSE06, relaxed\" is no single point, but has each structure converged again in HSE06. At each charge DFT relaxed starting structures about the site. Where a first round of those gave a form of the wanted sort, with an even number of electrons, a learned potential proposed more. The lowest form of that sort was taken, which needn't be the lowest in the cell. Where hops were searched, it then settled, step by step, into any lower minimum that it reaches with its charge kept, either over less than 0.2 eV or, if that minimum is no hop away, by a way no higher than its lowest hop. The film wasn't annealed about it. Only whole, neutral N₂ was searched. The first starts lay within about 3.5 Å of the chosen O, and were followed wherever they relaxed to. No dispersion correction was added, which would lower a molecule's energy in the film. Its turning and rattling are treated as harmonic vibrations, which is crude in a wide void. A formation energy counts from the free molecule at rest. The edges are from a 2×2×2 mesh through Γ. Electrons that spread over more than a quarter of the atoms are the band's, and give no value. Atoms' charges and spins, lengths and harmonic wavenumbers are r²SCAN's, the last with all but the defect's own atoms held. A free energy adds the ideal gases, those atoms' modes and an O₂'s spin states, less the chosen O's three modes for each O of the film that those atoms include or replace, and no other change in the film's vibrations or edges. To see whether the glass itself had relaxed, each of r²SCAN's forms was undone and relaxed, which can miss a gain. A form one hop away wasn't, and may include one. It's the end of a hop that was recorded, and others may end lower. In, Ga and Zn count as bonded to O, F or N within 2.65, 2.35 and 2.5 Å, and to Cl within 0.35 more. Two anions are bonded within 2.1 Å, or 2.3 with Cl. A metal's count of O leaves out an added O₂. Its bond to O is broken or made if it passes that length by 0.15 Å on both sides. Coordinates are in Å from the middle of the defect's anions, or from the O that has most of a lone hole, as are a form's distances to the chosen site and to other forms. The film's change leaves out any atom that is added or taken out, with its bonds.", "film's_making": "The film is modelled by 7 cubic, periodic and stoichiometric cells of 162 atoms, with no surface and no hydrogen of their own. A learned potential cooled each from a melt, at 10 K/ps from 1,900 to 700 K, at no pressure. 1 more of this film's cells was dropped for beginning to crystallise. r²SCAN relaxed the cells to zero pressure, though a cube keeps a shear stress of about 1 GPa, and aged them: it put a vacancy (neutral, and +2) or a proton at each O, or a hydride beside each metal atom, relaxed, undid that and relaxed again, and kept any form that was over 0.04 eV lower with no O–O or metal–metal bond. A wider search can still find lower ones. A sputtered or ALD film isn't made so, and its structure may differ.", "known_errors": "At 30 sites of ten such defects in three compositions, r²SCAN's search was repeated with up to twice the starts and other random shakes. Of their 55 forms, 51 kept their energy within 0.05 eV. The other four differed by 0.3 to 0.5 eV (20 to 35% of r²SCAN's mean gap), two each way, so a search can miss a lower form. In cells four times as large, relaxed again in r²SCAN at the lower cutoff and with no new search, 55 formation energies moved by 0.13 eV, and 39 levels by 0.12 (root mean squares; both about 9% of that gap). Those of charged added O, of two holes and of two trapped electrons moved by up to 0.5. At the same structures, 16 r²SCAN levels differed in VASP by 0.04 eV, and 47 formation energies by 0.08 (root mean squares; 3 and 6% of that gap).", "lab_check": "No energy or level of this defect in an amorphous film was compared with a measurement, so those and their trends with composition are unchecked.", "cell": {"atoms": "In30 Ga6 Zn36 O90", "side_Å": 12.66, "film's_density_g/cm³": 6.14}, "site": "cell 1, site 138, an O that was chosen beside its cell's widest void", "cell's_gap_eV": {"r²SCAN": 1.02, "HSE06": 2.11, "DD-PBE0": 2.85, "HISS": 3.02, "HSE06, relaxed": 2.17}, "charges": [{"charge": "0", "starting_structures": "27", "it_is": "an N₂ molecule", "bonds": ["N–N at 1.098 Å"], "its_anions": [{"atom": "N", "its_metals_(and_how_many_O_each_has)": "Zn at 2.42 Å (4 O)", "Bader_charge_e": -0.07}, {"atom": "N", "its_metals_(and_how_many_O_each_has)": "Zn at 2.36 Å (4 O)", "Bader_charge_e": -0.08}], "from_the_chosen_site_Å": 2.26, "film's_change": {"furthest_move": "Zn by 0.76 Å", "move_over_0.5_Å": "2 Zn and 3 O", "bonds_broken": "1 Ga–O and 1 Zn–O", "bonds_made": "1 In–O and 2 Zn–O"}, "atoms_within_3.5_Å_xyz": "N -0.12 -0.46 0.27; N 0.12 0.46 -0.27; O 1.43 -1.98 -1.05; Zn -1.25 2.10 -1.28; Zn -0.46 -2.60 -0.83; O 0.42 2.19 1.77; O -2.36 1.59 0.17; In -1.51 1.26 2.07; O -2.04 -1.54 -1.40; O 2.79 0.84 0.28; O 1.77 -1.20 2.00; O -2.38 -0.65 1.96; O 1.36 0.81 -2.75; Ga 1.62 -1.05 -2.62; In 1.61 0.76 2.74; In 3.02 -1.24 0.36; In -3.30 -0.26 -0.08; O 0.40 3.22 -1.11", "its_own_atoms'_wavenumbers_cm⁻¹": [2328, 277, 268, 239, 193, 156], "formation_energy_eV": {"r²SCAN": 1.44, "HSE06": 1.89, "DD-PBE0": 1.87, "HISS": 1.8, "HSE06, relaxed": 1.9}, "to_add_for_a_free_energy_eV": {"against": "1 bar of N₂"}}], "notes": ["At charge 0, the film doesn't go back once the defect is undone, but in r²SCAN stays 0.17 eV over where it began."], "note_on_the_runs": "A run of rough relaxations has up to four, with the time of all and the steps of the longest.", "run_times": ["rough r²SCAN relaxations of a search, in our DFT code, 8 runs (162 to 164 atoms): 96 to 822 s each on 4 vCPUs (AMD EPYC, Intel Xeon).", "relaxations with a learned potential, and not DFT (164 atoms): 8 s on one shared H100.", "r²SCAN relaxation and single point, in our DFT code, 2 runs (162 to 164 atoms): 476 to 647 s each on 8 vCPUs (Intel Xeon).", "single points in HSE06, DD-PBE0, HISS, with the search for lower states, in our DFT code (164 atoms): 44 s on one H100.", "HSE06 relaxation and single point, in our DFT code (164 atoms): 24 s on one H100.", "r²SCAN force constants by finite differences, in our DFT code, 2 runs (162 to 164 atoms): 257 to 356 s each on 8 vCPUs (AMD EPYC).", "the molecule N₂ in each method, with its modes, in our DFT code (2 atoms): 102 s on 8 vCPUs (AMD EPYC).", "rough r²SCAN relaxations of a search, in our DFT code (162 atoms): 39 s on 8 vCPUs (AMD EPYC).", "r²SCAN relaxation and single point, in our DFT code (162 atoms): 11 s on one H100.", "single points in HSE06, DD-PBE0, HISS, with the search for lower states, in our DFT code (162 atoms): 40 s on one H200.", "HSE06 relaxation and single point, in our DFT code (162 atoms): 21 s on one H200.", "single points in r²SCAN, HSE06, DD-PBE0, HISS, with the search for lower states, in our DFT code (162 atoms): 117 s on one H200.", "single points in HSE06, with the search for lower states, in our DFT code (162 atoms): 35 s on one H200."]}